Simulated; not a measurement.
{"formula": "Cu5Si2Se7", "space_group": "C2", "property": "orbital make-up of the electronic states", "method": {"name": "r²SCAN, with Löwdin's projections of the states", "program": "our DFT code", "known_error": "In our tests on 61 crystals, our DFT code and VASP agreed within 0.05 eV on a centre and 1 point on a share nine times in ten, but another choice of orbitals often changes a share by 10 to 60% of itself, and typically moves a centre by 0.1 eV, or by 0.3 for an early metal's d and 0.7 for a metal's p."}, "notes": ["Our DFT code projects the states on free atoms' orbitals, made orthogonal by Löwdin's method, and our own script averages over energy, so counts and shares are approximate.", "A shell's centre is the mean energy of the middle 80% of its filled states, over all its element's atoms, and its marks are the means around their 10% and 90% points. Its count includes its share of the bonds, so a formally empty shell has one too.", "Energies are from the Fermi level, and states are counted down to −12 eV, or −17 for Si 3p and Se 4p. A shell may have gaps between its marks, so its centre is a mean and needn't be a level. Weight in a distant band can pull a mark far out, and the centre too.", "Densities of states are of both spins, and are converged to about 5%, except beside narrow peaks and in dips. Those at the Fermi level are averaged over about 0.1 eV, so beside a steep edge they take in its tail.", "The rest of the states lies in shells that aren't named, such as most elements' outer s, or in no orbital, as between the atoms. Most metals' empty p shells aren't projected on, so their neighbours' counts and shares take in part of that weight.", "These states are calculated without spin–orbit coupling, which would split Se 4p."], "structure": {"cell": {"a": 12.173, "b": 5.563, "c": 8.602, "beta": 98.47}, "sites": [["Cu", "2a", 0, 0, 0], ["Cu", "4c", 0.1422, 0.0184, 0.4336], ["Cu", "4c", 0.2109, 0.5086, 0.1412], ["Si", "4c", 0.0733, 0.4949, 0.7181], ["Se", "2b", 0, 0.7447, 0.5], ["Se", "4c", 0.0677, 0.2609, 0.216], ["Se", "4c", 0.1424, 0.7506, 0.9185], ["Se", "4c", 0.2154, 0.2705, 0.6473]], "relaxed_in": "r²SCAN", "starting_structure": "a guess, made by putting other elements into another crystal's structure, and relaxing or resizing it with learned potentials"}, "values": {"filled_shells": {"Cu 3d": {"electrons_per_atom": 9.7, "centre_eV": -2.04, "lower_mark_eV": -3.7, "upper_mark_eV": -0.9}, "Si 3p": {"electrons_per_atom": 2.3, "centre_eV": null, "lower_mark_eV": null, "upper_mark_eV": -2.0}, "Se 4p": {"electrons_per_atom": 4.7, "centre_eV": -3.84, "lower_mark_eV": -6.3, "upper_mark_eV": -0.8}}, "states_at_the_fermi_level_per_eV_per_atom": 0.46, "mean_states_per_eV_per_atom_in_ranges_from_the_fermi_level": {"−1.5 to 0 eV": 0.94, "−0.3 to 0 eV": 0.59, "0 to 0.3 eV": 0.24, "0 to 1.5 eV": 0.048}, "shares_at_the_fermi_level_percent": {"Se 4p": 52, "Cu 3d": 43, "Si 3p": 1, "the rest": 4}, "states_at_the_fermi_level_per_eV_per_atom_of_its_element": {"Cu 3d": 0.55, "Si 3p": 0.044, "Se 4p": 0.47}}, "ground_state": {"method": "r²SCAN", "program": "our DFT code", "energy_above_hull_meV_per_atom": 1, "magnetic_order": "none"}, "notes_on_the_results": {"notes": ["Part of Si 3p lies far down, among the s bands, which pull its lower mark down to −14.0 eV, and can pull its centre too, which comes out at −6.54 eV, so neither is given as a value.", "Within 1.5 eV of the Fermi level the density of states, per eV and atom and averaged over about 0.1 eV, is highest (1.57) at the lower end of that range. Unaveraged, it is under 0.002, as in a gap or a very light band, from about +0.33 to +1.48 eV."]}, "run_times": {"this_property": ["Our DFT code, r²SCAN single point with density of states (14 atoms, 196 k-points, 1,352-point k-mesh for the density of states): 2.2 min on 16 vCPUs (AMD EPYC)."]}}